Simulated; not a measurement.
{"material": "Pbcn FeAl₃Si₂(001) on I4/mmm Sr₂ZnN₂(001)", "family": "metals on semiconductors and insulators", "design": {"substrate": "Sr2ZnN2", "film": "FeAl3Si2", "fit": 1}, "method": "One abrupt interface between two stoichiometric slabs in vacuum, at 0 K, with the film strained to the substrate. Indices are on the axes of each space group's standard setting. Each crystal was relaxed beforehand in r²SCAN+rVV10 in VASP. The learned potential PET-MAD ranked its faces and endings, and with D3 chose the arrangement, and but for magnetic metals and some other magnets set the film's thinning and inner displacements and each slab's far face, which DFT holds as they are. r²SCAN+rVV10 in our DFT code (PAW, 480 eV, dipole correction) relaxed up to 6 Å on each side of the interface, and the same atoms of each slab alone, for up to three pairs of endings. The values are those of the pair with the highest work of separation less the cost of its two cuts, which is the potential's less what the bare slabs gain in DFT. Band edges are those of the unstrained bulk crystals in HSE06, plus any spin–orbit shift from r²SCAN in VASP, lined up by the atoms' potentials in each slab's middle, and followed to the interface along any field there.", "check_against_measurements": {"summary": "The barriers were compared with published measurements on 249 pairs, whatever face was measured and with a pair's two barriers related by its measured gap, and were 0.45 eV off for electrons and 0.53 for holes (root mean square), with the largest misses on wide gaps. Their differences between two substrates under one metal beat predicting none, though for electrons only narrowly without the gaps of over 5 eV, but those between two metals on one substrate didn't: they were 0.44 eV off against 0.38, though 70% of those measured at 0.2 eV or more had the right sign. The works were compared with those of 62 pairs, mostly from liquid drops on ceramics or glass and then raised by 28% (the median by which the solid metals' calculated surface energies exceed their liquids' measured surface tensions), and were 0.76 J/m² too high on average, most of all on nitrides, SiC and diamond, and their differences were worse than predicting none (1.04 against 0.54 J/m²). The dipole is unchecked. Where two metals' barriers were calculated to differ by 0.65 eV or more, the measured difference was typically a third of that, so a ranking of metals is the calculation's, and may not hold in real contacts. The 25 electron barriers that were calculated at 0.6 eV or less, with 1.5 eV or more for holes, were 0.5 eV too low on average. About a fifth of the library was added after this comparison: most of its magnets, ordered alloys and semimetals, every crystal of over 24 atoms, and those with Pr, Nd or a noble gas. Eleven electron barriers with those metals, seven of them Cr's, were then 0.77 eV off, or 0.43 without Cr on BN, which was 2.2 eV too low. Three more were stopped unfinished.", "properties": {"electron barrier": {"bar": "missed, with an error in a change of substrate of 0.63 eV, against a bar of 0.40 and 1.31 for predicting no change", "least_change_taken_as_resolved": "0.65 eV"}, "hole barrier": {"bar": "missed, with an error in a change of substrate of 0.80 eV, against a bar of 0.40 and 1.71 for predicting no change", "least_change_taken_as_resolved": "0.8 eV"}}, "failed": {"a barrier's change between two metals on one substrate": "an error of 0.44 eV, against a bar of 0.40 and 0.38 for predicting no change", "work of separation": "an error in a change of 1.04 J/m², against a bar of 0.45 and 0.54 for predicting no change"}}, "known_limit": "Against measurements of liquid metals on crystals with a gap, this method's works of separation did worse than predicting no change. They are those of ideal, clean faces, and can be many times the measured ones, above all on diamond, SiC and nitrides. Our DFT code often warns that a k-mesh, which is shifted off Γ, lacks the crystal's symmetry. For 107 bulk crystals with that warning, the HSE06 gaps were within 0.1 eV of VASP's. Its effect on the slabs is untested.", "warnings": ["Nothing tests how far the two crystals would react in time, or whether this interface could be grown. Other faces, endings or oxygen contents can give very different values."], "caution": "Some of these results are doubtful; see the notes after them.", "substrate": {"formula": "Sr2ZnN2", "space_group": "I4/mmm", "lattice_lengths_A": [3.841, 3.841, 12.784], "face": "(001)", "cells_in_the_ending": 1, "outer_planes_before_relaxing": "SrN, Zn at 2.0 Å", "on_the_relaxed_bare_face": "each element's outermost atom lies at a depth of 0.0 Å for Sr, 0.2 Å for N and 2.1 Å for Zn", "hse06_gap_eV": 1.62, "r2scan_rvv10_gap_without_spin_orbit_coupling_eV": 1.08, "spin_orbit_coupling_included": true, "bare_ionisation_energy_eV": 2.22, "bare_electron_affinity_eV": 0.6}, "film": {"formula": "FeAl3Si2", "space_group": "Pbcn", "lattice_lengths_A": [6.012, 6.014, 9.382], "face": "(001)", "cells_in_the_ending": 1, "outer_planes_before_relaxing": "Al₂, Al₂Si₂ at 1.4 Å, Fe₂ at 2.3 Å", "on_the_relaxed_bare_face": "each element's outermost atom lies at a depth of 0.0 Å for Al, 2.0 Å for Si and 2.9 Å for Fe", "note": "The lattice lengths are the unstrained crystal's, and the bare levels the strained film's.", "bare_work_function_eV": 4.34}, "fit": "2 cells of FeAl₃Si₂(001) on 5 of Sr₂ZnN₂(001), with [1-10] along [2-10], in 73.8 Å² and 172 atoms; the film is strained by +1.0% and +1.0% in the plane and −0.2% along its normal", "values": {"electron_barrier_eV": 0.22, "hole_barrier_eV": 1.4, "work_of_separation_J_per_m2": 2.02, "shortest_distance_across_A": 1.82, "interface_dipole_eV": 3.52}, "standard_errors": {"electron_barrier_eV": 0.07, "hole_barrier_eV": 0.07, "interface_dipole_eV": 0.07}, "definitions": {"electron_barrier_eV": "The substrate's conduction edge less the Fermi level.", "hole_barrier_eV": "The Fermi level less the substrate's valence edge.", "work_of_separation_J_per_m2": "The energy to part the interface into two relaxed slabs, with the film still strained.", "shortest_distance_across_A": "The shortest distance between an atom of the substrate and one of the film.", "interface_dipole_eV": "How far joining raises the film's levels against the substrate's, from where a common vacuum level puts them.", "standard_errors": "Rough allowances for tied endings, a field in a slab, charge in r²SCAN's bands or a semimetal's gap on the k-mesh. They aren't statistical, and leave out the method's own error."}, "search": ["the learned potential PET-MAD, with D3's dispersion, relaxed 48 placings of 3 pairs of endings, and has a work of separation of 2.28 J/m² for this one", "Sr₂ZnN₂ ends, before relaxing and in one cell of its face, in SrN, Zn at 2.0 Å", "FeAl₃Si₂ ends, before relaxing and in one cell of its face, in Al₂, Al₂Si₂ at 1.4 Å, Fe₂ at 2.3 Å"], "other_endings": ["in the same DFT with FeAl₃Si₂ ending in Al, Al₂Si₂ at 1.4 Å, Fe₂ at 2.3 Å (the cut goes through a plane of Al₂, and leaves it partly filled, with Al), which ranks 0.40 J/m² behind: electron barrier 0.84 eV, hole barrier 0.78 eV, dipole +2.88 eV and work of separation 1.66 J/m², with a bare work function of 4.31 eV for FeAl₃Si₂ and Al–N nearest across (its joined cell's furthest atom, of Al, moved 2.23 Å; less sure, for a field in a slab, states deep in a bare slab's gap, a rearranged joined cell and a rearranged bare slab)", "in the same DFT with FeAl₃Si₂ ending in Al₂Si₂, Fe₂ at 1.1 Å, Al₂Si₂ at 2.0 Å, which ranks 0.77 J/m² behind: electron barrier 0.83 eV, hole barrier 0.79 eV, dipole +2.91 eV and work of separation 1.26 J/m², with a bare work function of 4.34 eV for FeAl₃Si₂ and Al–N nearest across (its joined cell's furthest atom, of Al, moved 1.40 Å; less sure, for a field in a slab, states deep in a bare slab's gap and a rearranged joined cell)"], "bonding": "shortest distance across 1.82 Å (Al–N, the film's atom first); contacts within 1.17 times their covalent radii and 0.7 Å of both atoms' shortest: Al–N 5.4 per nm² at 1.82–1.87 Å, Si–Sr 5.4 per nm² at 3.26–3.49 Å, Al–Sr 5.4 per nm² at 3.33–3.61 Å", "structure": {"cell_A": [[3.841, 7.682, 0.0], [-7.682, 3.841, 0.0], [0.0, 0.0, 51.2]], "symbols": "Sr N Zn N Sr Sr N Zn N Sr Sr N Zn N Sr Sr N Zn N Sr Sr N Zn N Sr Sr N Zn N Sr Sr N Zn N Sr Sr N Zn N Sr Sr N Zn N Sr Sr N Zn N Sr Sr N Zn N Sr Sr N Zn N Sr Sr N Zn N Sr Sr N Zn N Sr Sr N Zn N Sr Sr N Zn N Sr Sr N Zn N Sr Sr N Zn N Sr Sr N Zn N Sr Sr N Zn N Sr Al Al Si Si Fe Fe Si Si Al Al Al Al Al Al Si Si Fe Fe Si Si Al Al Al Al Al Al Si Si Fe Fe Si Si Al Al Al Al Al Al Si Si Fe Fe Si Si Al Al Al Al Al Al Si Si Fe Fe Si Si Al Al Al Al Al Al Si Si Fe Fe Si Si Al Al Al Al", "substrate_atoms": 100, "positions_from_the_learned_potential_A": [[0.01, 7.68, 6.72], [-1.92, 5.76, 7.01], [-1.92, 5.76, 8.83], [-1.92, 5.76, 10.65], [-0.0, 7.68, 10.84], [-1.92, 5.76, 13.18], [-0.0, 7.68, 13.38], [-0.0, 7.68, 15.2], [-0.0, 7.68, 17.03], [-1.92, 5.76, 17.22], [-0.0, 7.68, 19.57], [-1.92, 5.76, 19.77], [-1.92, 5.76, 21.59], [-1.92, 5.76, 23.42], [-0.0, 7.68, 23.62], [-1.93, 5.76, 25.96], [0.0, 7.69, 26.14], [-3.94, 3.78, 27.99], [-3.91, 3.68, 29.82], [-1.99, 5.96, 30.52], [-3.84, 3.84, 6.72], [-1.92, 9.6, 7.01], [-1.92, 9.6, 8.83], [-1.92, 9.6, 10.65], [-3.85, 3.84, 10.84], [-1.92, 9.6, 13.18], [-3.84, 3.84, 13.38], [-3.84, 3.84, 15.2], [-3.84, 3.84, 17.03], [-1.92, 9.6, 17.22], [-3.84, 3.84, 19.57], [-1.92, 9.6, 19.77], [-1.92, 9.6, 21.59], [-1.92, 9.6, 23.42], [-3.84, 3.84, 23.62], [-1.93, 9.58, 25.94], [-3.84, 3.84, 26.19], [-3.83, 7.63, 27.9], [-3.85, 7.62, 29.73], [-2.22, 9.47, 30.18], [-3.84, 7.68, 6.72], [-5.76, 5.76, 7.01], [-5.76, 5.76, 8.83], [-5.76, 5.76, 10.65], [-3.85, 7.68, 10.84], [-5.76, 5.76, 13.18], [-3.84, 7.68, 13.38], [-3.84, 7.68, 15.2], [-3.84, 7.68, 17.03], [-5.76, 5.76, 17.22], [-3.84, 7.68, 19.57], [-5.76, 5.76, 19.77], [-5.76, 5.76, 21.59], [-5.76, 5.76, 23.42], [-3.84, 7.68, 23.62], [-5.75, 5.77, 25.95], [-3.84, 7.68, 26.1], [-7.63, 3.85, 28.07], [-0.04, 0.08, 29.93], [-5.55, 5.73, 30.14], [-7.68, 3.84, 6.72], [1.92, 5.76, 7.01], [1.92, 5.76, 8.83], [1.92, 5.76, 10.65], [3.84, 7.68, 10.84], [1.92, 5.76, 13.18], [3.84, 7.68, 13.38], [3.84, 7.68, 15.2], [3.84, 7.68, 17.03], [1.92, 5.76, 17.22], [3.84, 7.68, 19.57], [1.92, 5.76, 19.77], [1.92, 5.76, 21.59], [1.92, 5.76, 23.42], [3.84, 7.68, 23.62], [1.94, 5.76, 25.93], [-0.0, 0.0, 26.27], [0.09, 3.94, 28.03], [0.06, 3.92, 29.88], [1.97, 5.68, 29.97], [0.01, 3.84, 6.72], [-1.92, 1.92, 7.01], [-1.92, 1.92, 8.83], [-1.92, 1.92, 10.65], [-0.0, 3.84, 10.84], [-1.92, 1.92, 13.18], [-0.0, 3.84, 13.38], [-0.0, 3.84, 15.2], [-0.0, 3.84, 17.03], [-1.92, 1.92, 17.22], [-0.0, 3.84, 19.57], [-1.92, 1.92, 19.77], [-1.92, 1.92, 21.59], [-1.92, 1.92, 23.42], [-0.0, 3.84, 23.62], [-1.92, 1.92, 25.9], [0.0, 3.85, 26.24], [-0.03, 7.66, 27.93], [-0.03, 7.66, 29.74], [-1.8, 2.08, 29.52], [-5.94, 4.23, 44.48], [-2.31, 8.64, 44.48], [0.99, 8.47, 44.21], [-2.7, 4.03, 44.21], [-0.59, 0.54, 43.45], [-4.37, 2.48, 43.45], [-2.78, 10.42, 42.56], [-0.87, 7.86, 42.56], [-2.0, 2.31, 42.37], [-4.31, 4.75, 42.38], [-0.52, 0.43, 41.14], [-4.37, 2.36, 41.14], [-2.87, 10.11, 39.87], [-0.63, 7.68, 39.87], [-2.11, 2.02, 39.7], [-4.07, 4.58, 39.7], [-2.43, 6.14, 38.8], [-4.35, 2.3, 38.81], [-5.95, 3.94, 37.92], [-2.15, 8.42, 37.91], [0.97, 8.2, 37.74], [-2.56, 3.83, 37.75], [-4.37, 2.37, 36.45], [-0.52, 0.45, 36.47], [-5.86, 4.25, 35.2], [-2.43, 8.62, 35.28], [1.03, 8.53, 34.96], [-2.78, 3.98, 35.03], [-0.52, 0.52, 34.16], [-4.41, 2.49, 34.08], [-2.79, 10.35, 33.31], [-1.02, 7.89, 33.34], [-1.92, 2.22, 33.02], [-4.2, 5.04, 33.21], [-0.36, 0.31, 31.74], [-3.77, 3.25, 31.59], [-0.18, 6.16, 44.48], [-0.39, 2.88, 44.48], [-4.78, 6.55, 44.21], [-4.62, 9.79, 44.21], [-2.51, 6.3, 43.45], [1.39, 4.4, 43.45], [-0.86, 4.66, 42.56], [-6.63, 5.94, 42.56], [-3.92, 8.08, 42.37], [1.46, 6.67, 42.38], [-2.44, 6.19, 41.14], [1.4, 4.28, 41.14], [-0.95, 4.35, 39.87], [-6.39, 5.76, 39.87], [-4.03, 7.78, 39.7], [1.7, 6.5, 39.7], [-0.51, 0.38, 38.8], [1.41, 4.22, 38.81], [-0.19, 5.86, 37.92], [-0.23, 2.66, 37.91], [-4.79, 6.28, 37.74], [-4.48, 9.6, 37.75], [1.36, 4.3, 36.47], [-2.45, 6.19, 36.49], [-0.06, 6.27, 35.3], [-0.42, 2.83, 35.2], [-4.75, 6.64, 35.09], [-4.68, 9.77, 35.05], [-2.49, 6.38, 34.22], [1.31, 4.38, 34.1], [-1.0, 4.84, 33.5], [-6.6, 5.91, 33.25], [-4.04, 8.03, 33.07], [1.58, 6.59, 33.13], [0.42, 8.11, 31.42], [0.04, 3.68, 31.68]], "relaxed_positions_A": [[0.01, 7.68, 6.72], [-1.92, 5.76, 7.01], [-1.92, 5.76, 8.83], [-1.92, 5.76, 10.65], [-0.0, 7.68, 10.84], [-1.92, 5.76, 13.18], [0.0, 7.68, 13.38], [0.0, 7.68, 15.2], [0.0, 7.68, 17.03], [-1.92, 5.76, 17.22], [0.0, 7.68, 19.57], [-1.92, 5.76, 19.77], [-1.92, 5.76, 21.59], [-1.92, 5.76, 23.42], [0.0, 7.68, 23.62], [-1.95, 5.75, 25.97], [-0.01, 7.68, 26.13], [-4.03, 3.75, 27.99], [-3.97, 3.65, 29.84], [-2.04, 5.88, 30.48], [-3.84, 3.84, 6.72], [-1.92, 9.6, 7.01], [-1.92, 9.6, 8.83], [-1.92, 9.6, 10.65], [-3.85, 3.84, 10.84], [-1.92, 9.6, 13.18], [-3.84, 3.84, 13.38], [-3.84, 3.84, 15.2], [-3.84, 3.84, 17.03], [-1.92, 9.6, 17.22], [-3.84, 3.84, 19.57], [-1.92, 9.6, 19.77], [-1.92, 9.6, 21.59], [-1.92, 9.6, 23.42], [-3.84, 3.84, 23.62], [-1.94, 9.58, 25.96], [-3.84, 3.83, 26.19], [-3.88, 7.62, 27.88], [-3.93, 7.59, 29.68], [-2.27, 9.46, 30.09], [-3.84, 7.68, 6.72], [-5.76, 5.76, 7.01], [-5.76, 5.76, 8.83], [-5.76, 5.76, 10.65], [-3.85, 7.68, 10.84], [-5.76, 5.76, 13.18], [-3.84, 7.68, 13.38], [-3.84, 7.68, 15.2], [-3.84, 7.68, 17.03], [-5.76, 5.76, 17.22], [-3.84, 7.68, 19.57], [-5.76, 5.76, 19.77], [-5.76, 5.76, 21.59], [-5.76, 5.76, 23.42], [-3.84, 7.68, 23.62], [-5.77, 5.76, 25.96], [-3.85, 7.67, 26.07], [-7.64, 3.85, 28.06], [-0.13, 0.04, 29.92], [-5.56, 5.69, 30.15], [-7.68, 3.84, 6.72], [1.92, 5.76, 7.01], [1.92, 5.76, 8.83], [1.92, 5.76, 10.65], [3.84, 7.68, 10.84], [1.92, 5.76, 13.18], [3.84, 7.68, 13.38], [3.84, 7.68, 15.2], [3.84, 7.68, 17.03], [1.92, 5.76, 17.22], [3.84, 7.68, 19.57], [1.92, 5.76, 19.77], [1.92, 5.76, 21.59], [1.92, 5.76, 23.42], [3.84, 7.68, 23.62], [1.93, 5.76, 25.95], [-0.03, 0.01, 26.24], [0.03, 3.9, 28.01], [-0.05, 3.86, 29.84], [1.9, 5.6, 30.15], [0.01, 3.84, 6.72], [-1.92, 1.92, 7.01], [-1.92, 1.92, 8.83], [-1.92, 1.92, 10.65], [-0.0, 3.84, 10.84], [-1.92, 1.92, 13.18], [0.0, 3.84, 13.38], [0.0, 3.84, 15.2], [0.0, 3.84, 17.03], [-1.92, 1.92, 17.22], [0.0, 3.84, 19.57], [-1.92, 1.92, 19.77], [-1.92, 1.92, 21.59], [-1.92, 1.92, 23.42], [0.0, 3.84, 23.62], [-1.94, 1.92, 25.91], [0.0, 3.84, 26.2], [-0.04, 7.6, 27.92], [-0.03, 7.52, 29.73], [-1.92, 1.99, 29.5], [-5.84, 4.28, 44.56], [-2.21, 8.68, 44.56], [1.09, 8.51, 44.29], [-2.6, 4.07, 44.29], [-0.49, 0.58, 43.53], [-4.27, 2.52, 43.53], [-2.68, 10.46, 42.64], [-0.77, 7.9, 42.64], [-1.9, 2.35, 42.45], [-4.2, 4.79, 42.46], [-0.42, 0.47, 41.21], [-4.26, 2.4, 41.22], [-2.76, 10.15, 39.94], [-0.53, 7.72, 39.94], [-2.01, 2.06, 39.77], [-3.96, 4.62, 39.77], [-2.33, 6.18, 38.88], [-4.25, 2.34, 38.88], [-5.85, 3.98, 37.99], [-2.05, 8.46, 37.99], [1.08, 8.24, 37.81], [-2.46, 3.87, 37.82], [-4.25, 2.44, 36.52], [-0.45, 0.53, 36.53], [-5.79, 4.25, 35.23], [-2.3, 8.69, 35.38], [1.11, 8.52, 35.07], [-2.61, 4.05, 35.04], [-0.41, 0.56, 34.21], [-4.3, 2.54, 34.17], [-2.59, 10.5, 33.2], [-1.33, 8.14, 33.18], [-1.98, 2.17, 33.1], [-4.09, 5.05, 33.24], [-0.24, 0.42, 31.75], [-3.89, 3.15, 31.63], [-0.07, 6.2, 44.56], [-0.29, 2.92, 44.56], [-4.67, 6.59, 44.29], [-4.52, 9.83, 44.29], [-2.41, 6.34, 43.53], [1.49, 4.44, 43.53], [-0.76, 4.7, 42.64], [-6.53, 5.98, 42.64], [-3.82, 8.12, 42.45], [1.56, 6.71, 42.46], [-2.34, 6.23, 41.21], [1.5, 4.32, 41.22], [-0.84, 4.39, 39.94], [-6.29, 5.8, 39.94], [-3.93, 7.82, 39.77], [1.8, 6.54, 39.77], [-0.41, 0.42, 38.88], [1.51, 4.26, 38.88], [-0.09, 5.9, 37.99], [-0.12, 2.7, 37.99], [-4.68, 6.32, 37.81], [-4.38, 9.64, 37.82], [1.48, 4.36, 36.51], [-2.36, 6.24, 36.56], [-0.02, 6.3, 35.33], [-0.32, 2.9, 35.16], [-4.66, 6.63, 35.14], [-4.51, 9.84, 35.1], [-2.4, 6.41, 34.28], [1.43, 4.44, 34.14], [-0.82, 4.99, 33.4], [-6.46, 5.97, 33.27], [-3.95, 8.12, 33.2], [1.65, 6.74, 33.27], [0.3, 8.07, 31.43], [-0.14, 3.5, 31.63]], "largest_force_eV_per_A": 0.043}, "notes_on_the_results": {"warnings": ["The slab of Sr₂ZnN₂ carries a field, by which its levels are put 0.46 eV lower at the interface than in its middle. The values are less sure for that.", "Alone, the slab of Sr₂ZnN₂ has states deep in its gap, as a face that isn't fully reconstructed does. Its bare levels, the dipole and the work may therefore be far from a real surface's, and so may the line-up where the crystals hardly bond.", "The joined cell has rearranged, moving an atom of Al in FeAl₃Si₂ by 3.2 Å, and another search could end elsewhere.", "Alone, the slab of FeAl₃Si₂ has rearranged, moving an atom of Al by 2.6 Å. Its bare levels are that slab's, and the work is measured against it."]}, "run_times": ["structure search with the learned potential PET-MAD and D3 (172 atoms): 555 s on 16 vCPUs (AMD EPYC).", "r²SCAN+rVV10 potentials and edges of a bulk crystal in our DFT code (5 atoms): 4 s on 16 vCPUs (AMD EPYC).", "HSE06 band edges of a bulk crystal in our DFT code (5 atoms): 6 s on 16 vCPUs (AMD EPYC).", "r²SCAN+rVV10 relaxation of a slab in our DFT code (172 atoms): 2,860 s on 16 vCPUs (AMD EPYC).", "r²SCAN+rVV10 single point of a slab in our DFT code, 2 runs (172 atoms): 2,050 to 3,328 s each on 16 vCPUs (Intel Xeon).", "r²SCAN+rVV10 relaxation of a slab in our DFT code, 6 runs (72 to 172 atoms): 39 to 485 s each on 16 vCPUs (AMD EPYC, Intel Xeon).", "r²SCAN+rVV10 single point of a slab in our DFT code, 5 runs (72 to 172 atoms): 49 to 586 s each on 16 vCPUs (AMD EPYC, Intel Xeon)."]}